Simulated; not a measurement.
{"formula": "Ba5ReN5", "space_group": "C2/m", "property": "orbital make-up of the electronic states", "method": {"name": "r²SCAN+rVV10, with Löwdin's projections of the states", "program": "our DFT code", "known_error": "In our tests on 61 crystals, our DFT code and VASP agreed within 0.05 eV on a centre and 1 point on a share nine times in ten, but another choice of orbitals often changes a share by 10 to 60% of itself, and typically moves a centre by 0.1 eV, or by 0.3 for an early metal's d and 0.7 for a metal's p."}, "notes": ["Our DFT code projects the states on free atoms' orbitals, made orthogonal by Löwdin's method, and our own script averages over energy, so counts and shares are approximate.", "The values leave out spin–orbit coupling.", "The remaining notes are on the crystal's structure and ground state.", "r²SCAN+rVV10 can give a metal moments that are too large, or that the real one lacks, and can choose the wrong order."], "caution": "Some of these results are doubtful; see the notes after them.", "values": {"filled_shells": null, "shares_at_the_fermi_level_percent": null}, "structure": {"cell": {"a": 10.576, "b": 12.004, "c": 9.514, "beta": 111.27}, "sites": [["Ba", "4i", 0.081, 0, 0.214], ["Ba", "4i", 0.3341, 0, 0.0125], ["Ba", "4i", 0.3805, 0, 0.6072], ["Ba", "8j", 0.1646, 0.2667, 0.7416], ["Re", "4g", 0, 0.2436, 0], ["N", "4i", 0.3473, 0, 0.3056], ["N", "8j", 0.0628, 0.3319, 0.1662], ["N", "8j", 0.1348, 0.1527, 0.9902]], "relaxed_in": "r²SCAN+rVV10", "starting_structure": "a guess, made by putting other elements into another crystal's structure, and relaxing or resizing it with learned potentials"}, "ground_state": {"method": "r²SCAN+rVV10", "program": "our DFT code", "energy_above_hull_meV_per_atom": 0, "magnetic_order": "ferromagnetic", "kind_of_order_is_decided_in_this_method": false}, "notes_on_the_results": {"notes": ["A run for this analysis departs from the ground state's: a moment differs by 0.89 μB. So one of the two isn't converged, or they are in different states. For that reason its figures, which follow, don't count as the crystal's values. Filled states per atom, of the shells that this analysis covers, with their centre, and in brackets their mean energies around the 10% and the 90% mark: Ba 5p, 5.9 electrons at −14.05 eV (−15.11 to −13.29); Re 5d, 4.3 electrons at −6.19 eV (−6.43 to −5.64); N 2p, 4.3 electrons at −3.78 eV (−6.21 to −1.94). Energies are from the Fermi level, and states are counted down to −12 eV, or −17 for Ba 5p. A shell may have gaps between its marks, and a little weight in a distant band can pull either one far out.", "A run for this analysis departs from the ground state's: a moment differs by 0.89 μB. So one of the two isn't converged, or they are in different states. For that reason its figures, which follow, don't count as the crystal's values. States at the Fermi level, per eV and per atom of each element: Ba 5d 0.245, Re 5d 0.144 and N 2p 0.037. So the states there are 62% Ba 5d, 7% Re 5d, 9% N 2p and 22% in other orbitals. The d shell of Ba is wide enough to take in part of its neighbours' states, so its share can be too high. All the states, of both spins, per eV and atom: 0.181 at the Fermi level. Below it they average 0.269 over 0.3 eV and 0.121 over 1.5 eV, and above it 0.322 and 0.597. Within 1.5 eV of the Fermi level, and averaged over about 0.1 eV, that density is highest (0.84) at +0.80 eV. Unaveraged, it is under 0.002, as in a gap or a very light band, from about −1.72 to −1.07 eV.", "The remaining notes are on the crystal's structure and ground state.", "The magnetic order is undecided, since a rougher run with opposed spins, which are slight within the atomic spheres, ended near or below parallel spins and wasn't followed up."]}, "run_times": {"this_property": ["Our DFT code, r²SCAN+rVV10 single point with density of states, 4 runs (22 atoms, 648-point k-mesh for the density of states, spin-polarised): from 5.3 min (100 k-points) to 13 min (294 k-points) on 16 vCPUs (Intel Xeon), summing to 36 min.", "Of these, the runs added for the analysis of the shells (methods run: r²SCAN+rVV10) used 3.6 vCPU-hours.", "Of these, the runs added for the analysis of the Fermi level (methods run: r²SCAN+rVV10) used 5.9 vCPU-hours.", "A calculation may also rest on runs that weren't added for it."]}}